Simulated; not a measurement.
{"material": "P-4m2 Ga₂AsP(100) [zincblende (110)] on P3₁21 Se(10-10)", "family": "junctions of semiconductors and insulators", "design": {"substrate": "Se", "film": "Ga2AsP", "fit": 1}, "method": "One abrupt interface between two stoichiometric slabs in vacuum, at 0 K, with the film strained to the substrate. Indices are on the axes of each space group's standard setting. Each crystal was relaxed beforehand in r²SCAN+rVV10 in VASP. The learned potential PET-MAD ranked its faces and endings, and with D3 chose the arrangement, and but for magnetic metals and some other magnets set the film's thinning and inner displacements and each slab's far face, which DFT holds as they are. r²SCAN+rVV10 in our DFT code (PAW, 480 eV, dipole correction) relaxed up to 6 Å on each side of the interface, and the same atoms of each slab alone, for up to three pairs of endings. The values are those of the pair with the highest work of separation less the cost of its two cuts, which is the potential's less what the bare slabs gain in DFT. Band edges are those of the unstrained bulk crystals in HSE06, plus any spin–orbit shift from r²SCAN in VASP, lined up by the atoms' potentials in each slab's middle, and followed to the interface along any field there.", "check_against_measurements": {"summary": "The valence offsets were compared with published measurements on 103 pairs, whatever face was measured, and the conduction offsets on 40, many of them derived from measured gaps. They were 0.91 and 0.93 eV off (root mean square). Half of the valence offsets were within 0.38 eV, but 19 missed by over 1 eV, and the worst by 3.9 eV. Sorted afterwards, those with a face that is said to be made neutral by a partly filled plane, or with a warning of a field, did no better than predicting no change, and those with a gap of over 6 eV were about 1.2 eV off. The work and the dipole are unchecked. About a fifth of the library was added after this comparison: most of its magnets, ordered alloys and semimetals, every crystal of over 24 atoms, and those with Pr, Nd or a noble gas.", "properties": {"valence offset": {"bar": "missed, with a mean error in a change of 0.92 eV, against a bar of 0.35 and 1.76 for predicting no change", "least_change_taken_as_resolved": "0.95 eV"}, "conduction offset": {"bar": "missed, with a mean error in a change of 0.70 eV, against a bar of 0.35 and 1.42 for predicting no change", "least_change_taken_as_resolved": "0.95 eV"}}}, "warnings": ["Under this face, Ga₂AsP's ordered cell has planes with unlike shares of As and P, where a random alloy's are alike. So its bare levels and the values belong to this ordering and ending, and needn't be the alloy's.", "Ga₂AsP is a small ordered cell, which stands for a crystal whose mixed atoms are usually disordered. Its gap and band edges may differ from a random one's by a few tenths of an eV.", "Nothing tests how far the two crystals would react in time, or whether this interface could be grown. Other faces, endings or oxygen contents can give very different values."], "caution": "Some of these results are doubtful; see the notes after them.", "substrate": {"formula": "Se", "space_group": "P3_121", "lattice_lengths_A": [4.312, 4.312, 5.031], "face": "(10-10)", "cells_in_the_ending": 1, "outer_planes_before_relaxing": "Se, Se at 0.9 Å, Se at 1.7 Å", "hse06_gap_eV": 1.57, "r2scan_rvv10_gap_without_spin_orbit_coupling_eV": 1.09, "spin_orbit_coupling_included": true, "bare_ionisation_energy_eV": 5.42, "bare_electron_affinity_eV": 3.84}, "film": {"formula": "Ga2AsP", "space_group": "P-4m2", "lattice_lengths_A": [3.912, 3.912, 5.561], "face": "(100)", "cells_in_the_ending": 1, "outer_planes_before_relaxing": "GaP, GaAs at 2.0 Å", "on_the_relaxed_bare_face": "each element's outermost atom lies at a depth of 0.0 Å for P, 0.5 Å for Ga and 2.1 Å for As", "note": "The lattice lengths are the unstrained crystal's, and the bare levels the strained film's.", "hse06_gap_eV": 1.76, "r2scan_rvv10_gap_without_spin_orbit_coupling_eV": 1.45, "spin_orbit_coupling_included": true, "bare_ionisation_energy_eV": 5.39, "bare_electron_affinity_eV": 3.63}, "fit": "4 cells of Ga₂AsP(100) on 4 of Se(10-10), with [011] along [1-21-3], in 86.8 Å² and 168 atoms; the film is strained by +2.4% and −2.6% in the plane and +0.3% along its normal", "values": {"valence_offset_eV": 0.16, "conduction_offset_eV": 0.35, "work_of_separation_J_per_m2": 0.44, "shortest_distance_across_A": 2.28, "interface_dipole_eV": 0.13, "alignment": "staggered (type II), with the lower conduction edge in Se and the higher valence edge in Ga₂AsP"}, "standard_errors": {}, "definitions": {"valence_offset_eV": "The film's valence edge less the substrate's.", "conduction_offset_eV": "The film's conduction edge less the substrate's.", "work_of_separation_J_per_m2": "The energy to part the interface into two relaxed slabs, with the film still strained.", "shortest_distance_across_A": "The shortest distance between an atom of the substrate and one of the film.", "interface_dipole_eV": "How far joining raises the film's levels against the substrate's, from where a common vacuum level puts them."}, "search": ["the learned potential PET-MAD, with D3's dispersion, relaxed 32 placings of 2 pairs of endings, and has a work of separation of 0.42 J/m² for this one", "Se ends, before relaxing and in one cell of its face, in Se, Se at 0.9 Å, Se at 1.7 Å", "Ga₂AsP ends, before relaxing and in one cell of its face, in GaP, GaAs at 2.0 Å", "Ga₂AsP's indices are on its ordered cell's axes, and its (100) is the (110) face of its parent zincblende"], "other_endings": ["in the same DFT with Ga₂AsP ending in GaAs, GaP at 2.0 Å, which ranks 0.16 J/m² behind: valence offset +0.24 eV, conduction offset +0.43 eV, dipole +0.21 eV and work of separation 0.29 J/m², with a bare ionisation energy of 5.39 eV for Ga₂AsP and Ga–Se nearest across (its joined cell's furthest atom, of Se, moved 2.36 Å; less sure, for a rearranged joined cell)"], "bonding": "shortest distance across 2.28 Å (P–Se, the film's atom first); contacts within 1.17 times their covalent radii and 0.7 Å of both atoms' shortest: P–Se 2.3 per nm² at 2.28–2.31 Å, Ga–Se 3.5 per nm² at 2.44–2.60 Å", "structure": {"cell_A": [[4.312, 5.031, 0.0], [-8.624, 10.062, 0.0], [0.0, 0.0, 60.48]], "symbols": "Se Se Se Se Se Se Se Se Se Se Se Se Se Se Se Se Se Se Se Se Se Se Se Se Se Se Se Se Se Se Se Se Se Se Se Se Se Se Se Se Se Se Se Se Se Se Se Se Se Se Se Se Se Se Se Se Se Se Se Se Se Se Se Se Se Se Se Se Se Se Se Se Ga As Ga P Ga As Ga P Ga As Ga P Ga As Ga P Ga As Ga P Ga As Ga P Ga As Ga P Ga As Ga P Ga As Ga P Ga As Ga P Ga As Ga P Ga As Ga P Ga As Ga P Ga As Ga P Ga As Ga P Ga As Ga P Ga As Ga P Ga As Ga P Ga As Ga P Ga As Ga P Ga As Ga P Ga As Ga P Ga As Ga P Ga As Ga P", "substrate_atoms": 72, "positions_from_the_learned_potential_A": [[-1.71, 4.93, 7.89], [-3.13, 6.63, 8.67], [-1.69, 8.29, 9.59], [-3.86, 5.02, 11.77], [-0.98, 6.71, 12.62], [-3.82, 8.39, 13.47], [-1.66, 5.03, 15.5], [-3.14, 6.71, 16.35], [-1.66, 8.39, 17.2], [-3.82, 5.03, 19.23], [-0.98, 6.71, 20.08], [-3.82, 8.39, 20.93], [-1.66, 5.03, 22.97], [-3.11, 6.68, 23.89], [-1.7, 8.39, 24.69], [-0.24, 9.44, 27.79], [-1.61, 6.06, 28.08], [-4.5, 8.01, 28.83], [-1.71, 9.96, 7.89], [-3.13, 11.66, 8.67], [-6.0, 8.29, 9.59], [-3.86, 10.05, 11.77], [-5.29, 6.71, 12.62], [-3.82, 13.42, 13.47], [-1.66, 10.06, 15.5], [-3.14, 11.74, 16.35], [-5.98, 8.39, 17.2], [-3.82, 10.06, 19.23], [-5.29, 6.71, 20.08], [-3.82, 13.42, 20.93], [-1.66, 10.06, 22.97], [-3.14, 11.73, 23.73], [-5.98, 8.37, 24.64], [-4.0, 9.94, 26.67], [-1.72, 10.98, 28.69], [-3.7, 13.4, 28.11], [-6.02, 9.96, 7.89], [1.18, 1.6, 8.67], [2.62, 3.26, 9.59], [-8.17, 10.05, 11.77], [-5.29, 11.74, 12.62], [0.49, 3.35, 13.47], [-5.98, 10.06, 15.5], [1.17, 1.68, 16.35], [2.65, 3.35, 17.2], [-8.13, 10.06, 19.23], [-5.29, 11.74, 20.08], [0.49, 3.35, 20.93], [-5.98, 10.06, 22.97], [1.19, 1.7, 23.81], [2.67, 3.35, 24.67], [-8.0, 10.09, 26.43], [-5.29, 11.7, 27.3], [0.56, 2.93, 28.7], [2.6, 4.93, 7.89], [1.18, 6.63, 8.67], [-1.69, 3.26, 9.59], [0.46, 5.02, 11.77], [-0.98, 1.68, 12.62], [0.49, 8.39, 13.47], [2.65, 5.03, 15.5], [1.17, 6.71, 16.35], [-1.66, 3.35, 17.2], [0.49, 5.03, 19.23], [-0.98, 1.68, 20.08], [0.49, 8.39, 20.93], [2.65, 5.03, 22.97], [1.25, 6.71, 23.94], [-1.63, 3.4, 24.69], [0.41, 5.07, 27.64], [-0.87, 1.56, 27.38], [0.69, 8.03, 29.41], [1.26, 4.96, 51.85], [0.66, 2.76, 52.59], [-0.57, 2.52, 50.46], [2.98, 5.33, 50.31], [1.64, 5.06, 48.36], [0.79, 2.81, 48.42], [-0.58, 2.53, 46.43], [2.97, 5.34, 46.43], [1.66, 5.08, 44.47], [0.82, 2.83, 44.47], [-0.58, 2.53, 42.51], [2.97, 5.34, 42.51], [1.66, 5.08, 40.54], [0.82, 2.83, 40.55], [-0.58, 2.53, 38.58], [2.97, 5.34, 38.58], [1.66, 5.08, 36.62], [0.82, 2.83, 36.62], [-0.57, 2.53, 34.67], [2.98, 5.34, 34.68], [1.72, 5.09, 32.7], [0.88, 2.83, 32.75], [-0.63, 2.42, 30.94], [2.78, 5.33, 30.64], [-6.29, 11.25, 51.85], [-6.89, 9.05, 52.59], [-3.81, 13.85, 50.46], [-4.57, 11.62, 50.31], [-5.9, 11.35, 48.36], [-6.76, 9.1, 48.42], [-3.81, 13.85, 46.43], [-4.57, 11.63, 46.43], [-5.88, 11.37, 44.47], [-6.73, 9.12, 44.47], [-3.81, 13.85, 42.51], [-4.57, 11.63, 42.51], [-5.88, 11.37, 40.54], [-6.73, 9.12, 40.55], [-3.81, 13.85, 38.58], [-4.57, 11.63, 38.58], [-5.88, 11.37, 36.62], [-6.73, 9.12, 36.62], [-3.79, 13.86, 34.63], [-4.57, 11.63, 34.69], [-5.85, 11.33, 32.73], [-6.76, 9.11, 32.59], [-4.18, 13.79, 30.86], [-4.78, 11.55, 30.67], [-5.21, 7.47, 51.85], [-1.5, 10.31, 52.59], [-2.73, 10.07, 50.46], [-3.49, 7.85, 50.31], [-4.83, 7.57, 48.36], [-1.37, 10.36, 48.42], [-2.74, 10.07, 46.43], [-3.49, 7.85, 46.43], [-4.81, 7.6, 44.47], [-1.34, 10.38, 44.47], [-2.74, 10.07, 42.51], [-3.49, 7.85, 42.51], [-4.81, 7.6, 40.54], [-1.34, 10.38, 40.55], [-2.74, 10.07, 38.58], [-3.49, 7.85, 38.58], [-4.81, 7.6, 36.62], [-1.34, 10.38, 36.62], [-2.73, 10.12, 34.67], [-3.49, 7.89, 34.66], [-4.82, 7.63, 32.72], [-1.29, 10.39, 32.72], [-2.84, 10.29, 30.88], [-3.38, 7.97, 30.79], [0.18, 8.73, 51.85], [-0.42, 6.53, 52.59], [-1.65, 6.3, 50.46], [-2.41, 4.08, 50.31], [0.56, 8.83, 48.36], [-0.29, 6.58, 48.42], [-1.66, 6.3, 46.43], [-2.42, 4.08, 46.43], [0.58, 8.85, 44.47], [-0.26, 6.6, 44.47], [-1.66, 6.3, 42.51], [-2.42, 4.08, 42.51], [0.58, 8.85, 40.54], [-0.26, 6.6, 40.55], [-1.66, 6.3, 38.58], [-2.42, 4.08, 38.58], [0.58, 8.85, 36.62], [-0.26, 6.6, 36.62], [-1.66, 6.31, 34.63], [-2.4, 4.08, 34.71], [0.57, 8.8, 32.81], [-0.28, 6.55, 32.62], [-1.62, 6.38, 30.53], [-2.35, 4.09, 30.95]], "relaxed_positions_A": [[-1.71, 4.93, 7.89], [-3.13, 6.63, 8.67], [-1.69, 8.29, 9.59], [-3.86, 5.02, 11.77], [-0.98, 6.71, 12.62], [-3.82, 8.39, 13.47], [-1.66, 5.03, 15.5], [-3.14, 6.71, 16.35], [-1.66, 8.39, 17.2], [-3.82, 5.03, 19.23], [-0.98, 6.71, 20.08], [-3.82, 8.39, 20.93], [-1.66, 5.03, 22.97], [-3.11, 6.69, 23.88], [-1.67, 8.39, 24.66], [-0.37, 9.4, 27.85], [-1.65, 5.99, 27.99], [-4.53, 8.19, 28.67], [-1.71, 9.96, 7.89], [-3.13, 11.66, 8.67], [-6.0, 8.29, 9.59], [-3.86, 10.05, 11.77], [-5.29, 6.71, 12.62], [-3.82, 13.42, 13.47], [-1.66, 10.06, 15.5], [-3.14, 11.74, 16.35], [-5.98, 8.39, 17.2], [-3.82, 10.06, 19.23], [-5.29, 6.71, 20.08], [-3.82, 13.42, 20.93], [-1.66, 10.06, 22.97], [-3.17, 11.71, 23.78], [-6.01, 8.35, 24.64], [-3.95, 9.94, 26.83], [-1.61, 10.95, 29.02], [-3.54, 13.39, 28.04], [-6.02, 9.96, 7.89], [1.18, 1.6, 8.67], [2.62, 3.26, 9.59], [-8.17, 10.05, 11.77], [-5.29, 11.74, 12.62], [0.49, 3.35, 13.47], [-5.98, 10.06, 15.5], [1.17, 1.68, 16.35], [2.65, 3.35, 17.2], [-8.13, 10.06, 19.23], [-5.29, 11.74, 20.08], [0.49, 3.35, 20.93], [-5.98, 10.06, 22.97], [1.18, 1.7, 23.79], [2.67, 3.36, 24.66], [-8.0, 10.08, 26.39], [-5.21, 11.78, 27.32], [0.5, 2.85, 28.68], [2.6, 4.93, 7.89], [1.18, 6.63, 8.67], [-1.69, 3.26, 9.59], [0.46, 5.02, 11.77], [-0.98, 1.68, 12.62], [0.49, 8.39, 13.47], [2.65, 5.03, 15.5], [1.17, 6.71, 16.35], [-1.66, 3.35, 17.2], [0.49, 5.03, 19.23], [-0.98, 1.68, 20.08], [0.49, 8.39, 20.93], [2.65, 5.03, 22.97], [1.24, 6.71, 23.93], [-1.62, 3.4, 24.7], [0.39, 5.0, 27.63], [-0.94, 1.49, 27.35], [0.77, 7.97, 29.34], [1.25, 4.95, 51.85], [0.66, 2.76, 52.59], [-0.58, 2.52, 50.46], [2.97, 5.33, 50.31], [1.64, 5.05, 48.36], [0.78, 2.8, 48.42], [-0.58, 2.52, 46.43], [2.97, 5.33, 46.43], [1.66, 5.08, 44.47], [0.81, 2.83, 44.47], [-0.58, 2.52, 42.51], [2.97, 5.33, 42.51], [1.66, 5.08, 40.55], [0.81, 2.83, 40.55], [-0.58, 2.52, 38.59], [2.97, 5.33, 38.58], [1.66, 5.08, 36.62], [0.81, 2.83, 36.62], [-0.58, 2.53, 34.67], [2.96, 5.35, 34.67], [1.7, 5.1, 32.67], [0.87, 2.83, 32.75], [-0.67, 2.4, 30.96], [2.77, 5.31, 30.61], [-6.29, 11.24, 51.85], [-6.89, 9.05, 52.59], [-3.81, 13.84, 50.46], [-4.58, 11.62, 50.31], [-5.91, 11.34, 48.36], [-6.76, 9.09, 48.42], [-3.82, 13.84, 46.43], [-4.58, 11.62, 46.43], [-5.89, 11.36, 44.47], [-6.73, 9.12, 44.47], [-3.82, 13.84, 42.51], [-4.58, 11.62, 42.51], [-5.89, 11.36, 40.55], [-6.73, 9.12, 40.55], [-3.82, 13.84, 38.59], [-4.58, 11.62, 38.58], [-5.89, 11.36, 36.62], [-6.73, 9.12, 36.62], [-3.81, 13.86, 34.63], [-4.58, 11.63, 34.69], [-5.85, 11.35, 32.73], [-6.77, 9.11, 32.6], [-4.19, 13.76, 30.89], [-4.78, 11.54, 30.69], [-5.21, 7.47, 51.85], [-1.5, 10.3, 52.59], [-2.74, 10.07, 50.46], [-3.5, 7.85, 50.31], [-4.83, 7.57, 48.36], [-1.37, 10.35, 48.42], [-2.74, 10.07, 46.43], [-3.5, 7.85, 46.43], [-4.81, 7.59, 44.47], [-1.34, 10.37, 44.47], [-2.74, 10.07, 42.51], [-3.5, 7.85, 42.51], [-4.81, 7.59, 40.55], [-1.34, 10.37, 40.55], [-2.74, 10.07, 38.59], [-3.5, 7.85, 38.58], [-4.81, 7.59, 36.62], [-1.34, 10.37, 36.62], [-2.75, 10.11, 34.69], [-3.5, 7.88, 34.63], [-4.82, 7.63, 32.66], [-1.3, 10.39, 32.78], [-2.87, 10.23, 30.98], [-3.43, 7.98, 30.69], [0.18, 8.73, 51.85], [-0.42, 6.53, 52.59], [-1.66, 6.29, 50.46], [-2.42, 4.07, 50.31], [0.56, 8.83, 48.36], [-0.3, 6.58, 48.42], [-1.66, 6.29, 46.43], [-2.42, 4.08, 46.43], [0.58, 8.85, 44.47], [-0.26, 6.6, 44.47], [-1.66, 6.29, 42.51], [-2.42, 4.08, 42.51], [0.58, 8.85, 40.55], [-0.26, 6.6, 40.55], [-1.66, 6.29, 38.59], [-2.42, 4.08, 38.58], [0.58, 8.85, 36.62], [-0.26, 6.6, 36.62], [-1.67, 6.32, 34.62], [-2.41, 4.08, 34.7], [0.55, 8.8, 32.8], [-0.32, 6.55, 32.58], [-1.66, 6.38, 30.44], [-2.37, 4.09, 30.91]], "largest_force_eV_per_A": 0.072}, "notes_on_the_results": {"warnings": ["The joined cell has rearranged, moving an atom of Se in Se by 1.8 Å, and another search could end elsewhere.", "The crystals have begun to react or mix, and the values include that. These atoms have lost at least half of their shortest bonds to their own crystal, and are bonded to the other: 1 Se of Se (from Se to Ga) and 1 Se of Se (from Se to P)."]}, "run_times": ["structure search with the learned potential PET-MAD and D3 (168 atoms): 461 s on 16 vCPUs (AMD EPYC).", "r²SCAN+rVV10 potentials and edges of a bulk crystal in our DFT code, 2 runs (3 to 4 atoms): 7 to 14 s each on 16 vCPUs (Intel Xeon).", "HSE06 band edges of a bulk crystal in our DFT code, 2 runs (3 to 4 atoms): 6 to 12 s each on 16 vCPUs (AMD EPYC).", "r²SCAN+rVV10 relaxation of a slab in our DFT code, 5 runs (72 to 168 atoms): 72 to 1,867 s each on 16 vCPUs (AMD EPYC, Intel Xeon).", "r²SCAN+rVV10 single point of a slab in our DFT code, 5 runs (72 to 168 atoms): 52 to 522 s each on 16 vCPUs (AMD EPYC, Intel Xeon)."]}